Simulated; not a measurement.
{"title": "Ordered monolayers of R–PO(OH)₂ (R = octadecyl) on bare GaN(10-10)", "method": "Plane-wave PAW DFT in VASP 6.6.1, at 0 K with no vibrations. rev-vdW-DF2 relaxed the structures, and r²SCAN+rVV10, optB88-vdW and BEEF-vdW are single points on those. The three vdW-DFs use VASP's recommended PAW datasets at 500 eV, and r²SCAN+rVV10 harder ones at 600 eV. The single points have real-space projectors, a dipole correction and on a metal a finer mesh of k-points than the relaxations. Smearing is Gaussian, of 0.15 eV on a metal and otherwise 0.03, and energies are extrapolated to none. At each density, rigid molecules with extended chains were packed from random starts, the learned potential PET-MAD-S with D3 relaxed and varied the best of those, and DFT relaxed the lowest few. The free molecule is the lowest of up to four conformers, with its chain extended. A second search on the potential began from the lowest arrangements of the heads and their protons that it had found with ethyl tails.", "known_errors": "This kind of calculation missed our marks against measured monolayers, each of which was compared at its measured density, or else at the one with the lowest energy per molecule. For 33 layers the change of work function was off by 0.5 to 0.6 eV (69 to 87%, by the functional), mostly too negative, which is about as poor as guessing one value. Only 8 of those were measured from a clean face, and there rev-vdW-DF2 was off by 0.4 eV (56%). The tilts of 22 were off by 23° (109%), mostly too large. The thicknesses of 13 were off by 18%, and the densities of 18 by 19%, both mostly too small. The energies are unchecked. A second, harder search of 55 random layers found a packing over 0.1 eV lower for 3 of them, by up to 0.3 eV (16%). It moved their changes of work function, which depend strongly on the packing, by about 0.14 eV (12%) on average, and by up to 1.6 eV. Finer k-points moved 16 layers' energies by at most 0.02 eV (0.3% on average). The layer is a perfect crystal with at most three molecules in its cell, on a flat face. So small a cell can space the heads unevenly, which overstates a layer's crowding. A real layer has disordered chains, domains and pinholes, and may rebuild the face, as thiolates do on Cu, Ag and Au by binding adatoms. The search started from the stated form of the head, with acidic protons free to move, so another form may be lower. No barrier to forming the layer, or to its falling apart, was calculated. The energies leave out the entropy that a gas loses on binding, and any solvent, so they don't by themselves say which density forms. ", "face": {"name": "bare GaN(10-10)", "made": "The slab was cut from the bulk crystal, with 4 bilayers and a bare, relaxed back. The lowest 2 are held. It keeps the lattice constants of r²SCAN+rVV10, and was relaxed again in each layer's own cell."}, "molecule": {"formula": "C₁₈H₃₉O₃P", "smiles": "OP(=O)(O)CCCCCCCCCCCCCCCCCC", "R": "octadecyl"}, "equation": "R–PO(OH)₂ → RPO₃H* + H*", "notation": "* marks what is on the face, and a negative energy is downhill from the clean face and the gas. The H* is on one of the face's anions. A tilt is from the face's normal, and the thickness runs from the clean face's highest atom to each molecule's highest, both other than H, and is averaged over the cell's molecules. The change of work function is that of the vacuum level over the face, against that under the slab. It leaves out band bending.", "layers": [{"molecules_per_nm²": 4.06, "area_per_molecule_Å²": 24.7, "molecules_in_the_cell": 2, "k_points": "2×3", "energy_of_the_equation_per_molecule_eV": {"rev-vdW-DF2": -5.63, "r²SCAN+rVV10": -6.01, "optB88-vdW": -6.43, "BEEF-vdW": -4.94}, "energy_per_area_in_rev-vdW-DF2_eV_per_nm²": -22.8, "tilt_of_each_tail_degrees": [46, 46], "thickness_Å": 19.2, "gauche_bonds_within_the_cell's_tails": 0, "each_molecule's_bonds_to_the_face_Å": ["O–Ga 1.83, O–Ga 1.86", "O–Ga 1.87"], "packings_relaxed_with_the_potential": 480, "DFT's_other_packings_above_it_eV_per_molecule": [0.02, 0.06], "notes_on_the_results": {"doubts": ["Protons moved as it relaxed. In each cell the molecules have given 3 to the face, where by the equation they give 2. The values are of the relaxed structure."]}}, {"molecules_per_nm²": 3.04, "area_per_molecule_Å²": 32.9, "molecules_in_the_cell": 1, "k_points": "3×3", "energy_of_the_equation_per_molecule_eV": {"rev-vdW-DF2": -6.5, "r²SCAN+rVV10": -6.91, "optB88-vdW": -7.26, "BEEF-vdW": -5.94}, "energy_per_area_in_rev-vdW-DF2_eV_per_nm²": -19.8, "tilt_of_each_tail_degrees": [58], "thickness_Å": 15.7, "gauche_bonds_within_the_cell's_tails": 0, "each_molecule's_bonds_to_the_face_Å": ["O–Ga 1.85, O–Ga 1.85"], "packings_relaxed_with_the_potential": 240, "DFT's_other_packings_above_it_eV_per_molecule": [0.03, 0.11], "notes_on_the_results": {"doubts": ["Protons moved as it relaxed. In each cell the molecules have given 2 to the face, where by the equation they give 1. The values are of the relaxed structure."]}}, {"molecules_per_nm²": 2.43, "area_per_molecule_Å²": 41.1, "molecules_in_the_cell": 2, "k_points": "1×3", "energy_of_the_equation_per_molecule_eV": {"rev-vdW-DF2": -6.41, "r²SCAN+rVV10": -6.8, "optB88-vdW": -7.16, "BEEF-vdW": -5.99}, "energy_per_area_in_rev-vdW-DF2_eV_per_nm²": -15.6, "tilt_of_each_tail_degrees": [63, 64], "thickness_Å": 13.0, "gauche_bonds_within_the_cell's_tails": 0, "each_molecule's_bonds_to_the_face_Å": ["O–Ga 1.84, O–Ga 1.86", "O–Ga 1.85, O–Ga 1.87"], "packings_relaxed_with_the_potential": 479, "DFT's_other_packings_above_it_eV_per_molecule": [0.13, 0.13], "notes_on_the_results": {"doubts": ["Protons moved as it relaxed. In each cell the molecules have given 4 to the face, where by the equation they give 2. The values are of the relaxed structure."]}}], "between_the_densities": {"molecules_per_nm²_with_the_lowest_energy_per_molecule": {"rev-vdW-DF2": 3.04, "r²SCAN+rVV10": 3.04, "optB88-vdW": 3.04, "BEEF-vdW": 2.43}, "one_density_is_within_0.05_eV_of_the_lowest_in_every_method": true, "energy_of_each_added_molecule_eV": {"from 2.43 to 3.04 per nm²": {"rev-vdW-DF2": -6.8, "r²SCAN+rVV10": -7.3, "optB88-vdW": -7.7, "BEEF-vdW": -5.7}, "from 3.04 to 4.06 per nm²": {"rev-vdW-DF2": -3.0, "r²SCAN+rVV10": -3.3, "optB88-vdW": -3.9, "BEEF-vdW": -1.9}}, "note": "An added molecule's energy is a small difference between two layers, which magnifies their errors several times."}, "structure_of_one_layer": {"molecules_per_nm²": 4.06, "cell_Å": [[8.376, 4.547, 0.0], [-2.469, 4.547, 0.0], [0.0, 0.0, 54.0]], "atoms_Å": ["Ga 4.11 2.42 1.25 held", "N 3.26 3.99 1.00 held", "Ga 4.36 5.29 1.80 held", "N 3.43 7.00 1.88 held", "Ga 5.57 3.05 3.78 held", "N 4.65 4.75 3.73 held", "Ga 5.75 6.06 4.62 held", "N 4.81 7.78 4.65 held", "Ga 4.51 8.35 6.51", "N 6.06 5.52 6.49", "Ga -1.23 2.28 7.44", "N -2.17 4.00 7.46", "Ga -2.48 4.56 9.31", "N -0.93 1.72 9.32", "Ga 0.18 3.03 10.23", "N -0.76 4.73 10.20", "Ga 6.90 3.93 1.25 held", "N 6.05 5.51 1.00 held", "Ga -1.23 2.26 1.80 held", "N -2.16 3.97 1.88 held", "Ga -0.01 0.02 3.78 held", "N -0.94 1.72 3.73 held", "Ga 0.16 3.03 4.62 held", "N -0.77 4.75 4.65 held", "Ga -1.08 5.31 6.52", "N 0.46 2.48 6.50", "Ga 1.56 3.80 7.44", "N 0.62 5.51 7.45", "Ga 0.31 6.09 9.31", "N 1.87 3.25 9.30", "Ga 2.98 4.56 10.22", "N 2.03 6.24 10.14", "Ga 1.32 0.90 1.25 held", "N 0.46 2.48 1.00 held", "Ga 1.56 3.78 1.80 held", "N 0.64 5.49 1.88 held", "Ga 2.78 1.54 3.78 held", "N 1.86 3.24 3.73 held", "Ga 2.95 4.55 4.62 held", "N 2.02 6.26 4.65 held", "Ga 1.71 6.82 6.51", "N 3.24 3.99 6.48", "Ga 4.34 5.30 7.39", "N 3.42 7.02 7.41", "Ga 3.11 7.58 9.25", "N 4.64 4.73 9.22", "Ga 5.72 6.04 10.17", "N 4.82 7.75 10.14", "O 3.39 4.38 12.03", "P 4.87 4.31 12.60", "O 5.76 5.40 11.89", "O 5.44 2.93 12.42", "C 4.85 4.83 14.34", "C 5.86 3.99 15.14", "C 6.45 4.67 16.38", "C 7.58 3.82 16.97", "C 8.30 4.41 18.17", "C 9.38 3.48 18.71", "C 10.13 4.01 19.93", "C 11.18 3.04 20.47", "C 11.94 3.57 21.69", "C 12.99 2.59 22.23", "C 13.74 3.12 23.44", "C 14.79 2.14 23.98", "C 15.55 2.68 25.20", "C 16.60 1.71 25.74", "C 17.35 2.24 26.96", "C 18.39 1.27 27.51", "C 19.10 1.79 28.76", "C 20.13 0.81 29.31", "H 7.04 3.40 11.13", "H 5.13 5.90 14.34", "H 3.83 4.76 14.74", "H 5.39 3.03 15.43", "H 6.70 3.71 14.49", "H 6.85 5.66 16.09", "H 5.67 4.86 17.14", "H 7.17 2.82 17.24", "H 8.31 3.62 16.16", "H 8.76 5.38 17.89", "H 7.58 4.64 18.97", "H 8.92 2.50 18.97", "H 10.11 3.25 17.90", "H 9.40 4.25 20.74", "H 10.61 4.98 19.68", "H 11.91 2.80 19.66", "H 10.70 2.08 20.72", "H 11.22 3.81 22.49", "H 12.43 4.53 21.44", "H 12.50 1.63 22.48", "H 13.71 2.35 21.42", "H 14.23 4.08 23.19", "H 13.02 3.36 24.25", "H 15.51 1.90 23.18", "H 14.30 1.18 24.24", "H 14.83 2.92 26.00", "H 16.04 3.64 24.94", "H 16.11 0.75 26.00", "H 17.33 1.47 24.94", "H 17.84 3.20 26.70", "H 16.62 2.49 27.76", "H 19.14 1.05 26.73", "H 17.90 0.31 27.75", "H 19.60 2.76 28.52", "H 18.35 2.02 29.54", "H 19.66 -0.13 29.62", "H 20.90 0.57 28.55", "H 20.66 1.22 30.19", "O -1.29 3.57 13.11", "P -0.09 2.69 13.27", "O 0.73 2.50 11.93", "O -0.46 1.21 13.74", "C 1.04 3.31 14.54", "C 2.06 2.29 15.07", "C 2.61 2.68 16.44", "C 3.56 1.64 17.03", "C 4.26 2.12 18.30", "C 5.29 1.13 18.85", "C 6.04 1.67 20.06", "C 7.10 0.70 20.60", "C 7.86 1.24 21.81", "C 8.92 0.28 22.34", "C 9.67 0.82 23.55", "C 10.72 -0.15 24.09", "C 11.47 0.39 25.31", "C 12.52 -0.57 25.86", "C 13.26 -0.03 27.08", "C 14.30 -1.00 27.65", "C 15.04 -0.45 28.87", "C 16.07 -1.43 29.43", "H 0.17 0.47 13.51", "H 1.52 4.22 14.15", "H 0.36 3.62 15.36", "H 1.58 1.30 15.16", "H 2.89 2.18 14.34", "H 3.13 3.65 16.38", "H 1.76 2.84 17.14", "H 3.01 0.70 17.24", "H 4.33 1.38 16.28", "H 4.75 3.08 18.10", "H 3.50 2.33 19.08", "H 4.80 0.17 19.10", "H 6.02 0.90 18.05", "H 5.32 1.90 20.87", "H 6.52 2.63 19.80", "H 7.82 0.47 19.79", "H 6.62 -0.26 20.86", "H 7.14 1.48 22.61", "H 8.34 2.21 21.54", "H 8.44 -0.68 22.61", "H 9.64 0.04 21.53", "H 10.16 1.78 23.28", "H 8.95 1.07 24.36", "H 11.45 -0.39 23.29", "H 10.24 -1.11 24.36", "H 10.75 0.64 26.11", "H 11.96 1.35 25.05", "H 12.03 -1.53 26.12", "H 13.25 -0.82 25.07", "H 13.75 0.93 26.82", "H 12.53 0.22 27.88", "H 15.04 -1.24 26.86", "H 13.81 -1.95 27.91", "H 15.53 0.50 28.61", "H 14.30 -0.20 29.66", "H 15.59 -2.37 29.76", "H 16.82 -1.70 28.66", "H 16.61 -1.01 30.29", "H 2.05 6.58 11.13", "H -0.94 5.01 11.17"]}, "run_times": ["rev-vdW-DF2 relaxation of a molecule in VASP, with the learned potential PET-MAD-S choosing the steps, 3 runs (61 atoms): 573 to 789 s each on 32 vCPUs (AMD EPYC).", "single points of a molecule in VASP, in rev-vdW-DF2, optB88-vdW, BEEF-vdW (61 atoms): 480 s on 32 vCPUs (AMD EPYC).", "single points of a molecule in VASP, in r²SCAN+rVV10 (61 atoms): 666 s on 32 vCPUs (Intel Xeon).", "search over packings with the learned potential PET-MAD-S and D3, 20 runs (74 to 202 atoms): 721 to 3,435 s each on 32 vCPUs (AMD EPYC, Intel Xeon).", "rev-vdW-DF2 relaxation in VASP, with the learned potential PET-MAD-S choosing the steps, 12 runs (80 to 202 atoms): 656 to 4,240 s each on 32 vCPUs (AMD EPYC, Intel Xeon).", "rev-vdW-DF2 relaxation in VASP, with the learned potential PET-MAD-S choosing the steps, 6 runs (32 to 48 atoms): 364 to 1,144 s each on 16 vCPUs (AMD EPYC, Intel Xeon).", "single points in VASP, in rev-vdW-DF2, optB88-vdW, BEEF-vdW, 4 runs (80 to 202 atoms): 527 to 2,678 s each on 32 vCPUs (AMD EPYC, Intel Xeon).", "single points in VASP, in r²SCAN+rVV10, 6 runs (32 to 202 atoms): 1,212 to 7,481 s each on 32 vCPUs (AMD EPYC, Intel Xeon).", "single points in VASP, in rev-vdW-DF2, with spin, 3 runs (93 to 202 atoms): 533 to 3,056 s each on 32 vCPUs (AMD EPYC).", "single points in VASP, in rev-vdW-DF2, optB88-vdW, BEEF-vdW, 2 runs (32 to 48 atoms): 1,112 to 1,169 s each on 16 vCPUs (AMD EPYC).", "search over packings with the learned potential PET-MAD-S and D3, 10 runs (45 to 93 atoms): 197 to 570 s each on 16 vCPUs (AMD EPYC, Intel Xeon)."]}